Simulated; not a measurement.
{"series": "Local modes of Al on a site of Si paired with another defect, in 4H-SiC", "what_changes": "the partner, with the pair's charge", "about": "These values are gathered from the members' own records, and the series may have further members that aren't given here. A pair of members is compared in the methods that have both. The methods disagree on it if two put it in opposite orders, each by more than any stated margin, and it's otherwise too close to tell if one is within that margin. Signs are counted likewise. A percentage is null where the mean size is within the margin. Agreement between methods doesn't show that they're right.", "quantities": [{"quantity": "the harmonic wavenumber of the highest local vibrational mode of the defect's light atoms and their neighbours, in cm⁻¹", "methods_and_checks": ["Plane-wave PAW DFT in VASP, by finite displacements, in cells of 64 to 224 sites. Each method relaxes the defect itself, on one fixed lattice. A mode counts as local only outside the host's phonon bands, so a defect with none may still vibrate faster than one whose mode lies in a gap between them. Another method's value is for the mode that is highest in r²SCAN, though it may not be that method's own highest. It's r²SCAN's value times their ratio, which may be from a smaller cell or fewer k-points. A small v is a vacancy. For modes of heavier atoms, r²SCAN passed a check against 45 measured lines in semiconductors, with none in an oxide. It found no mode for one. Its harmonic values of the rest were 2.0% off on average and 9% at worst, and its changes between defects in one host were 8% off, with the right sign in 269 of the 270 that were over 3%. HSE06 was about 2% off, and PBEsol and RPBE 3 to 4% too low."], "members": [{"member": "Al_Si–v_C(-1)", "note": "In r²SCAN it lies in the gap between the host's phonon bands, from 627 to 740 cm⁻¹. It's mostly a motion of the atoms about the light ones. Its spin is undecided.", "r²SCAN": 690.0, "HSE06": 694.0, "PBEsol": 686.0, "RPBE": 687.0}, {"member": "Al_Si–v_C(-2)", "note": "In r²SCAN it lies in the gap between the host's phonon bands, from 627 to 740 cm⁻¹. It's mostly a motion of the atoms about the light ones.", "r²SCAN": 698.0, "HSE06": 702.0, "PBEsol": 693.0, "RPBE": 695.0}], "agreement": {"margin": 10.0, "all methods": {"on_each_member's_sign": {"agree": 2, "disagree": 0}, "on_each_pair's_order": {"agree": 0, "disagree": 0, "too_close_to_tell": 1}}, "HSE06 against r²SCAN": {"on_each_member's_sign": {"agree": 2, "disagree": 0}, "on_each_pair's_order": {"agree": 0, "disagree": 0, "too_close_to_tell": 1}, "mean_difference": 4.0, "mean_absolute_difference_as_percent_of_the_mean_size": 0.6, "mean_absolute_difference_in_changes_between_members_as_percent_of_their_mean_size": null}, "PBEsol against r²SCAN": {"on_each_member's_sign": {"agree": 2, "disagree": 0}, "on_each_pair's_order": {"agree": 0, "disagree": 0, "too_close_to_tell": 1}, "mean_difference": -4.5, "mean_absolute_difference_as_percent_of_the_mean_size": 0.6, "mean_absolute_difference_in_changes_between_members_as_percent_of_their_mean_size": null}, "RPBE against r²SCAN": {"on_each_member's_sign": {"agree": 2, "disagree": 0}, "on_each_pair's_order": {"agree": 0, "disagree": 0, "too_close_to_tell": 1}, "mean_difference": -3.0, "mean_absolute_difference_as_percent_of_the_mean_size": 0.4, "mean_absolute_difference_in_changes_between_members_as_percent_of_their_mean_size": null}}}]}